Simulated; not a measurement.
{"material": "F-43m CdSe(110) on Fm-3m CdF₂(110)", "family": "junctions of semiconductors and insulators", "design": {"substrate": "CdF2", "film": "CdSe F-43m", "fit": 1}, "method": "One abrupt interface between two stoichiometric slabs in vacuum, at 0 K, with the film strained to the substrate. Indices are on the axes of each space group's standard setting. Each crystal was relaxed beforehand in r²SCAN+rVV10 in VASP. The learned potential PET-MAD ranked its faces and endings, and with D3 chose the arrangement, and but for magnetic metals and some other magnets set the film's thinning and inner displacements and each slab's far face, which DFT holds as they are. r²SCAN+rVV10 in our DFT code (PAW, 480 eV, dipole correction) relaxed up to 6 Å on each side of the interface, and the same atoms of each slab alone, for up to three pairs of endings. The values are those of the pair with the highest work of separation less the cost of its two cuts, which is the potential's less what the bare slabs gain in DFT. Band edges are those of the unstrained bulk crystals in HSE06, plus any spin–orbit shift from r²SCAN in VASP, lined up by the atoms' potentials in each slab's middle, and followed to the interface along any field there.", "check_against_measurements": {"summary": "The valence offsets were compared with published measurements on 103 pairs, whatever face was measured, and the conduction offsets on 40, many of them derived from measured gaps. They were 0.91 and 0.93 eV off (root mean square). Half of the valence offsets were within 0.38 eV, but 19 missed by over 1 eV, and the worst by 3.9 eV. Sorted afterwards, those with a face that is said to be made neutral by a partly filled plane, or with a warning of a field, did no better than predicting no change, and those with a gap of over 6 eV were about 1.2 eV off. The work and the dipole are unchecked. About a fifth of the library was added after this comparison: most of its magnets, ordered alloys and semimetals, every crystal of over 24 atoms, and those with Pr, Nd or a noble gas.", "properties": {"valence offset": {"bar": "missed, with a mean error in a change of 0.92 eV, against a bar of 0.35 and 1.76 for predicting no change", "least_change_taken_as_resolved": "0.95 eV"}, "conduction offset": {"bar": "missed, with a mean error in a change of 0.70 eV, against a bar of 0.35 and 1.42 for predicting no change", "least_change_taken_as_resolved": "0.95 eV"}}}, "known_limit": "Our DFT code often warns that a k-mesh, which is shifted off Γ, lacks the crystal's symmetry. For 107 bulk crystals with that warning, the HSE06 gaps were within 0.1 eV of VASP's. Its effect on the slabs is untested.", "warnings": ["Nothing tests how far the two crystals would react in time, or whether this interface could be grown. Other faces, endings or oxygen contents can give very different values."], "caution": "Some of these results are doubtful; see the notes after them.", "substrate": {"formula": "CdF2", "space_group": "Fm-3m", "lattice_lengths_A": [5.378, 5.378, 5.378], "face": "(110)", "cells_in_the_ending": 1, "outer_planes_before_relaxing": "CdF₂, CdF₂ at 1.9 Å", "on_the_relaxed_bare_face": "each element's outermost atom lies at a depth of 0.0 Å for F and 0.2 Å for Cd", "hse06_gap_eV": 5.22, "r2scan_rvv10_gap_without_spin_orbit_coupling_eV": 3.74, "spin_orbit_coupling_included": true, "bare_ionisation_energy_eV": 8.98, "bare_electron_affinity_eV": 3.76}, "film": {"formula": "CdSe", "space_group": "F-43m", "lattice_lengths_A": [6.111, 6.111, 6.111], "face": "(110)", "cells_in_the_ending": 1, "outer_planes_before_relaxing": "CdSe, CdSe at 2.2 Å", "on_the_relaxed_bare_face": "each element's outermost atom lies at a depth of 0.0 Å for Se and 0.7 Å for Cd", "note": "The lattice lengths are the unstrained crystal's, and the bare levels the strained film's.", "hse06_gap_eV": 1.39, "r2scan_rvv10_gap_without_spin_orbit_coupling_eV": 1.01, "spin_orbit_coupling_included": true, "bare_ionisation_energy_eV": 6.17, "bare_electron_affinity_eV": 4.78}, "fit": "3 cells of CdSe(110) on 4 of CdF₂(110), with [1-1-2] along [1-10], in 81.8 Å² and 186 atoms; the film is strained by +1.6% and +1.6% in the plane and −1.6% along its normal", "values": {"valence_offset_eV": 3.63, "conduction_offset_eV": -0.2, "work_of_separation_J_per_m2": 0.57, "shortest_distance_across_A": 2.2, "interface_dipole_eV": 0.82, "alignment": "straddling (type I), with the lower conduction edge in CdSe and the higher valence edge in CdSe"}, "standard_errors": {}, "definitions": {"valence_offset_eV": "The film's valence edge less the substrate's.", "conduction_offset_eV": "The film's conduction edge less the substrate's.", "work_of_separation_J_per_m2": "The energy to part the interface into two relaxed slabs, with the film still strained.", "shortest_distance_across_A": "The shortest distance between an atom of the substrate and one of the film.", "interface_dipole_eV": "How far joining raises the film's levels against the substrate's, from where a common vacuum level puts them."}, "search": ["the learned potential PET-MAD, with D3's dispersion, relaxed 32 placings, and has a work of separation of 0.64 J/m² for this one", "CdF₂ ends, before relaxing and in one cell of its face, in CdF₂, CdF₂ at 1.9 Å", "CdSe ends, before relaxing and in one cell of its face, in CdSe, CdSe at 2.2 Å"], "other_endings": [], "bonding": "shortest distance across 2.20 Å (Cd–F, the film's atom first); contacts within 1.17 times their covalent radii and 0.7 Å of both atoms' shortest: Cd–F 3.7 per nm² at 2.20–2.30 Å, Se–Cd 2.4 per nm² at 2.58–2.64 Å", "structure": {"cell_A": [[7.606, 0.0, 0.0], [0.0, 10.757, 0.0], [0.0, 0.0, 56.0]], "symbols": "Cd F F Cd F F Cd F F Cd F F Cd F F Cd F F Cd F F Cd F F Cd F F Cd F F Cd F F Cd F F Cd F F Cd F F Cd F F Cd F F Cd F F Cd F F Cd F F Cd F F Cd F F Cd F F Cd F F Cd F F Cd F F Cd F F Cd F F Cd F F Cd F F Cd F F Cd F F Cd F F Cd F F Cd F F Cd F F Cd F F Cd F F Cd F F Cd F F Cd F F Cd Se Cd Se Cd Se Cd Se Cd Se Cd Se Cd Se Cd Se Cd Se Cd Se Cd Se Cd Se Cd Se Cd Se Cd Se Cd Se Cd Se Cd Se Cd Se Cd Se Cd Se Cd Se Cd Se Cd Se Cd Se Cd Se Cd Se Cd Se Cd Se Cd Se Cd Se Cd Se Cd Se", "substrate_atoms": 120, "positions_from_the_learned_potential_A": [[1.9, 2.69, 7.8], [7.6, 3.96, 7.6], [0.0, 1.42, 7.6], [7.61, 10.76, 9.45], [1.9, 1.32, 9.58], [1.9, 4.06, 9.58], [1.9, 2.69, 11.46], [7.6, 4.03, 11.43], [7.61, 1.34, 11.43], [0.0, 5.38, 13.33], [1.9, 1.34, 13.33], [1.9, 4.03, 13.33], [1.9, 2.69, 15.23], [0.0, 4.03, 15.23], [0.0, 1.34, 15.23], [0.0, 0.0, 17.13], [1.9, 1.34, 17.13], [1.9, 4.03, 17.13], [1.9, 2.69, 19.03], [0.0, 4.03, 19.03], [0.0, 1.34, 19.03], [7.59, 0.0, 20.9], [1.84, 1.38, 20.97], [1.94, 4.04, 21.03], [1.9, 2.73, 22.89], [7.5, 3.92, 22.84], [7.56, 1.23, 22.96], [0.15, 10.59, 24.76], [1.94, 1.29, 24.67], [2.0, 4.58, 24.26], [1.9, 8.07, 7.8], [7.6, 9.34, 7.6], [0.0, 6.8, 7.6], [7.61, 5.38, 9.45], [1.9, 6.7, 9.58], [1.9, 9.44, 9.58], [1.9, 8.07, 11.46], [7.6, 9.41, 11.43], [7.61, 6.72, 11.43], [0.0, 10.76, 13.33], [1.9, 6.72, 13.33], [1.9, 9.41, 13.33], [1.9, 8.07, 15.23], [0.0, 9.41, 15.23], [0.0, 6.72, 15.23], [0.0, 5.38, 17.13], [1.9, 6.72, 17.13], [1.9, 9.41, 17.13], [1.9, 8.07, 19.03], [0.0, 9.41, 19.03], [0.0, 6.72, 19.03], [0.01, 5.37, 20.89], [1.94, 6.72, 20.89], [1.83, 9.44, 20.94], [1.88, 8.1, 22.77], [7.52, 9.35, 22.94], [0.15, 6.69, 22.76], [7.56, 5.35, 24.59], [0.76, 6.86, 25.88], [2.06, 9.32, 24.69], [5.71, 2.69, 7.8], [3.8, 3.96, 7.6], [3.81, 1.42, 7.6], [3.8, 10.76, 9.45], [5.7, 1.32, 9.58], [5.7, 4.06, 9.58], [5.7, 2.69, 11.46], [3.8, 4.03, 11.43], [3.8, 1.34, 11.43], [3.8, 5.38, 13.33], [5.7, 1.34, 13.33], [5.7, 4.03, 13.33], [5.7, 2.69, 15.23], [3.8, 4.03, 15.23], [3.8, 1.34, 15.23], [3.8, 0.0, 17.13], [5.7, 1.34, 17.13], [5.7, 4.03, 17.13], [5.7, 2.69, 19.03], [3.8, 4.03, 19.03], [3.8, 1.34, 19.03], [3.78, 0.01, 20.84], [5.72, 1.32, 20.93], [5.72, 4.03, 20.9], [5.74, 2.58, 22.84], [4.08, 4.03, 22.94], [3.79, 1.4, 22.7], [3.72, 0.05, 24.47], [5.5, 1.41, 24.89], [5.88, 4.02, 25.28], [5.71, 8.07, 7.8], [3.8, 9.34, 7.6], [3.81, 6.8, 7.6], [3.8, 5.38, 9.45], [5.7, 6.7, 9.58], [5.7, 9.44, 9.58], [5.7, 8.07, 11.46], [3.8, 9.41, 11.43], [3.8, 6.72, 11.43], [3.8, 10.76, 13.33], [5.7, 6.72, 13.33], [5.7, 9.41, 13.33], [5.7, 8.07, 15.23], [3.8, 9.41, 15.23], [3.8, 6.72, 15.23], [3.8, 5.38, 17.13], [5.7, 6.72, 17.13], [5.7, 9.41, 17.13], [5.7, 8.07, 19.03], [3.8, 9.41, 19.03], [3.8, 6.72, 19.03], [3.82, 5.37, 20.93], [5.67, 6.7, 21.0], [5.74, 9.39, 20.93], [5.64, 8.06, 22.82], [3.8, 9.42, 22.65], [3.63, 6.73, 22.95], [4.0, 5.33, 24.76], [5.78, 6.64, 24.5], [5.28, 9.33, 24.82], [4.52, 9.09, 47.69], [6.76, 10.19, 48.4], [0.34, 9.35, 46.22], [0.31, 6.69, 46.08], [4.16, 9.35, 43.95], [6.66, 10.27, 44.03], [0.32, 9.37, 41.87], [0.29, 6.7, 41.87], [4.13, 9.37, 39.75], [6.63, 10.29, 39.74], [0.32, 9.37, 37.62], [0.29, 6.7, 37.62], [4.13, 9.37, 35.49], [6.63, 10.29, 35.49], [0.32, 9.37, 33.37], [0.29, 6.7, 33.36], [4.15, 9.44, 31.16], [6.69, 10.3, 31.24], [0.64, 9.43, 29.19], [0.07, 6.84, 29.49], [4.93, 8.87, 27.03], [6.9, 10.54, 27.22], [7.05, 1.92, 47.69], [1.69, 3.02, 48.4], [2.88, 2.18, 46.22], [2.85, 10.27, 46.08], [6.69, 2.18, 43.95], [1.59, 3.09, 44.03], [2.86, 2.2, 41.87], [2.83, 10.29, 41.87], [6.66, 2.2, 39.75], [1.56, 3.12, 39.74], [2.86, 2.2, 37.62], [2.83, 10.29, 37.62], [6.66, 2.2, 35.49], [1.56, 3.12, 35.49], [2.86, 2.2, 33.37], [2.83, 10.29, 33.36], [6.61, 2.2, 31.16], [1.53, 3.05, 31.24], [2.63, 2.12, 28.94], [3.1, 10.23, 28.87], [6.48, 2.46, 26.84], [1.39, 3.26, 26.98], [1.98, 5.5, 47.69], [4.22, 6.61, 48.4], [5.42, 5.77, 46.22], [5.38, 3.1, 46.08], [1.62, 5.76, 43.95], [4.13, 6.68, 44.03], [5.39, 5.78, 41.87], [5.36, 3.12, 41.87], [1.59, 5.78, 39.75], [4.09, 6.7, 39.74], [5.39, 5.78, 37.62], [5.36, 3.12, 37.62], [1.59, 5.78, 35.49], [4.09, 6.7, 35.49], [5.39, 5.78, 33.37], [5.36, 3.12, 33.36], [1.62, 5.69, 31.3], [4.04, 6.75, 31.31], [5.3, 5.65, 29.22], [5.18, 3.05, 29.1], [1.45, 5.76, 27.62], [3.95, 6.51, 27.15]], "relaxed_positions_A": [[1.9, 2.69, 7.8], [7.6, 3.96, 7.6], [0.0, 1.42, 7.6], [7.61, 10.76, 9.45], [1.9, 1.32, 9.58], [1.9, 4.06, 9.58], [1.9, 2.69, 11.46], [7.6, 4.03, 11.43], [7.61, 1.34, 11.43], [0.0, 5.38, 13.33], [1.9, 1.34, 13.33], [1.9, 4.03, 13.33], [1.9, 2.69, 15.23], [0.0, 4.03, 15.23], [0.0, 1.34, 15.23], [0.0, 0.0, 17.13], [1.9, 1.34, 17.13], [1.9, 4.03, 17.13], [1.9, 2.69, 19.03], [0.0, 4.03, 19.03], [0.0, 1.34, 19.03], [7.59, -0.01, 20.94], [1.85, 1.36, 20.94], [1.94, 4.02, 21.0], [1.9, 2.71, 22.87], [7.5, 3.92, 22.79], [7.59, 1.24, 22.93], [0.14, 10.61, 24.78], [1.96, 1.29, 24.65], [2.01, 4.59, 24.13], [1.9, 8.07, 7.8], [7.6, 9.34, 7.6], [0.0, 6.8, 7.6], [7.61, 5.38, 9.45], [1.9, 6.7, 9.58], [1.9, 9.44, 9.58], [1.9, 8.07, 11.46], [7.6, 9.41, 11.43], [7.61, 6.72, 11.43], [0.0, 10.76, 13.33], [1.9, 6.72, 13.33], [1.9, 9.41, 13.33], [1.9, 8.07, 15.23], [0.0, 9.41, 15.23], [0.0, 6.72, 15.23], [0.0, 5.38, 17.13], [1.9, 6.72, 17.13], [1.9, 9.41, 17.13], [1.9, 8.07, 19.03], [0.0, 9.41, 19.03], [0.0, 6.72, 19.03], [0.01, 5.36, 20.91], [1.95, 6.71, 20.88], [1.82, 9.42, 20.94], [1.87, 8.08, 22.83], [7.52, 9.36, 22.95], [0.14, 6.68, 22.75], [7.57, 5.28, 24.6], [0.95, 6.87, 25.63], [2.06, 9.35, 24.69], [5.71, 2.69, 7.8], [3.8, 3.96, 7.6], [3.81, 1.42, 7.6], [3.8, 10.76, 9.45], [5.7, 1.32, 9.58], [5.7, 4.06, 9.58], [5.7, 2.69, 11.46], [3.8, 4.03, 11.43], [3.8, 1.34, 11.43], [3.8, 5.38, 13.33], [5.7, 1.34, 13.33], [5.7, 4.03, 13.33], [5.7, 2.69, 15.23], [3.8, 4.03, 15.23], [3.8, 1.34, 15.23], [3.8, 0.0, 17.13], [5.7, 1.34, 17.13], [5.7, 4.03, 17.13], [5.7, 2.69, 19.03], [3.8, 4.03, 19.03], [3.8, 1.34, 19.03], [3.78, 0.0, 20.85], [5.73, 1.32, 20.92], [5.72, 4.03, 20.87], [5.74, 2.57, 22.86], [4.1, 4.04, 22.9], [3.79, 1.4, 22.68], [3.74, 0.04, 24.46], [5.53, 1.34, 24.82], [5.85, 3.93, 25.17], [5.71, 8.07, 7.8], [3.8, 9.34, 7.6], [3.81, 6.8, 7.6], [3.8, 5.38, 9.45], [5.7, 6.7, 9.58], [5.7, 9.44, 9.58], [5.7, 8.07, 11.46], [3.8, 9.41, 11.43], [3.8, 6.72, 11.43], [3.8, 10.76, 13.33], [5.7, 6.72, 13.33], [5.7, 9.41, 13.33], [5.7, 8.07, 15.23], [3.8, 9.41, 15.23], [3.8, 6.72, 15.23], [3.8, 5.38, 17.13], [5.7, 6.72, 17.13], [5.7, 9.41, 17.13], [5.7, 8.07, 19.03], [3.8, 9.41, 19.03], [3.8, 6.72, 19.03], [3.82, 5.36, 20.97], [5.67, 6.71, 20.99], [5.74, 9.39, 20.92], [5.65, 8.04, 22.85], [3.79, 9.41, 22.64], [3.64, 6.73, 22.95], [3.98, 5.32, 24.77], [5.8, 6.56, 24.46], [5.25, 9.25, 24.82], [4.48, 9.13, 47.64], [6.72, 10.23, 48.35], [0.31, 9.39, 46.17], [0.27, 6.73, 46.03], [4.12, 9.39, 43.9], [6.63, 10.31, 43.98], [0.29, 9.41, 41.82], [0.25, 6.74, 41.82], [4.09, 9.41, 39.7], [6.59, 10.33, 39.7], [0.29, 9.41, 37.57], [0.25, 6.74, 37.57], [4.09, 9.41, 35.44], [6.59, 10.33, 35.44], [0.29, 9.41, 33.32], [0.25, 6.74, 33.32], [4.11, 9.49, 31.14], [6.65, 10.34, 31.19], [0.62, 9.48, 29.2], [0.07, 6.89, 29.39], [4.82, 8.97, 27.06], [6.87, 10.56, 27.21], [7.02, 1.96, 47.64], [1.65, 3.06, 48.35], [2.84, 2.22, 46.17], [2.81, 10.31, 46.03], [6.66, 2.22, 43.9], [1.56, 3.13, 43.98], [2.82, 2.24, 41.82], [2.79, 10.33, 41.82], [6.62, 2.24, 39.7], [1.52, 3.16, 39.7], [2.82, 2.24, 37.57], [2.79, 10.33, 37.57], [6.62, 2.24, 35.44], [1.52, 3.16, 35.44], [2.82, 2.24, 33.32], [2.79, 10.33, 33.32], [6.58, 2.23, 31.16], [1.5, 3.09, 31.16], [2.61, 2.23, 28.88], [3.07, 10.31, 28.82], [6.45, 2.47, 26.85], [1.34, 3.36, 26.88], [1.95, 5.54, 47.64], [4.19, 6.65, 48.35], [5.38, 5.81, 46.17], [5.34, 3.14, 46.03], [1.59, 5.8, 43.9], [4.09, 6.72, 43.98], [5.36, 5.82, 41.82], [5.32, 3.16, 41.82], [1.55, 5.82, 39.7], [4.06, 6.74, 39.7], [5.36, 5.82, 37.57], [5.32, 3.16, 37.57], [1.55, 5.82, 35.44], [4.06, 6.74, 35.44], [5.36, 5.82, 33.32], [5.32, 3.16, 33.32], [1.57, 5.74, 31.26], [4.0, 6.8, 31.26], [5.31, 5.69, 29.25], [5.16, 3.09, 29.07], [1.5, 5.89, 27.52], [4.01, 6.53, 27.11]], "largest_force_eV_per_A": 0.039}, "notes_on_the_results": {"warnings": ["The joined cell has rearranged, moving an atom of F in CdF₂ by 1.3 Å, and another search could end elsewhere.", "The crystals have begun to react or mix, and the values include that. These atoms have lost at least half of their shortest bonds to their own crystal, and are bonded to the other: 1 F of CdF₂ (from Cd to Cd)."]}, "run_times": ["structure search with the learned potential PET-MAD and D3 (186 atoms): 609 s on 16 vCPUs (AMD EPYC).", "r²SCAN+rVV10 potentials and edges of a bulk crystal in our DFT code, 2 runs (2 to 3 atoms): 6 to 8 s each on 16 vCPUs (AMD EPYC, Intel Xeon).", "HSE06 band edges of a bulk crystal in our DFT code, 2 runs (2 to 3 atoms): 5 to 11 s each on 16 vCPUs (AMD EPYC, Intel Xeon).", "r²SCAN+rVV10 relaxation of a slab in our DFT code, 3 runs (66 to 186 atoms): 38 to 1,098 s each on 16 vCPUs (AMD EPYC, Intel Xeon).", "r²SCAN+rVV10 single point of a slab in our DFT code, 3 runs (66 to 186 atoms): 90 to 720 s each on 16 vCPUs (AMD EPYC, Intel Xeon)."]}